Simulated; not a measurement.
{"material": "amorphous La₅₅Si₄₅ oxynitride with 29% N", "family": "silicate, aluminate and oxynitride glasses", "design": {"Al": 0, "Mg": 0, "Sr": 0, "La": 55, "Y": 0, "Sc": 0, "Ta": 0, "Ti": 0, "nitrogen": 29}, "nominal_atomic_percent": {"La": 21.94, "Si": 17.95, "O": 42.67, "N": 17.43}, "method": "One small cell of this glass, which a learned potential quenched from the melt. r²SCAN in the DFT code relaxed the atoms without spin, in a cell whose volume the potential had set, and HSE06 was run on the result. A gap lies between a cell's highest filled and lowest empty levels at Γ, so tail and defect states count. The formation energy is from the elements' crystals and O₂ and N₂ molecules, with no correction. The quench is many orders of magnitude faster than any real melt's, and the glass has no hydrogen or pores, so a deposited film may be denser or lighter. This composition may crystallise, unmix or lose nitrogen when it is really melted.", "check_against_measurements": "None of these values has been checked against measurements.", "atoms_in_the_cell": {"La": 18, "N": 14, "O": 36, "Si": 15}, "shows_crystalline_order": false, "formation_energy_ev_per_atom": -2.795, "r2scan_gap_ev": 3.318, "hse06_gap_ev": 4.213, "relaxation": {"converged": true, "steps": 26, "energy_change_ev": -0.286, "largest_force_left_ev_per_angstrom": 0.043}, "structure_from_the_learned_potential": {"cubic_cell_side_angstrom": 10.719, "positions_angstrom": {"La": [[7.875, 10.288, 2.552], [1.172, 1.966, 6.943], [8.52, 6.199, 5.247], [8.11, 2.394, 6.194], [0.614, 1.015, 3.101], [9.379, 1.16, 10.193], [1.092, 6.101, 6.686], [9.558, 8.241, 9.02], [4.119, 9.886, 2.113], [8.125, 3.487, 2.461], [4.96, 2.211, 4.406], [4.421, 0.63, 8.397], [0.727, 8.339, 2.252], [4.593, 6.719, 5.361], [3.43, 7.808, 9.514], [3.671, 5.659, 1.707], [9.568, 9.798, 5.736], [6.454, 4.993, 9.665]], "N": [[2.16, 10.323, 6.515], [5.906, 1.047, 2.208], [10.463, 10.269, 8.067], [7.021, 7.707, 9.171], [0.743, 4.435, 8.774], [10.113, 4.874, 1.554], [7.539, 0.128, 4.785], [0.973, 1.837, 9.719], [4.715, 9.766, 4.946], [2.397, 10.196, 9.301], [2.549, 2.623, 3.213], [2.268, 9.983, 3.592], [2.704, 0.958, 1.053], [7.572, 5.925, 1.252]], "O": [[5.42, 6.672, 2.899], [9.218, 1.511, 1.87], [8.988, 2.918, 8.597], [3.611, 2.607, 6.474], [7.933, 9.934, 10.39], [1.466, 3.954, 5.496], [6.938, 9.244, 6.813], [2.634, 7.865, 5.326], [3.413, 5.337, 7.116], [5.913, 0.981, 6.568], [6.651, 6.608, 6.671], [2.882, 7.852, 1.242], [1.568, 5.118, 3.173], [4.734, 8.061, 7.586], [10.454, 6.744, 3.727], [9.032, 5.377, 9.726], [6.492, 8.438, 1.241], [4.524, 5.917, 10.367], [9.465, 4.87, 7.049], [9.893, 7.407, 0.491], [2.182, 3.697, 0.564], [3.853, 4.665, 4.263], [9.741, 7.582, 6.613], [0.411, 10.382, 0.566], [5.145, 9.493, 10.079], [3.115, 3.239, 8.845], [7.705, 7.756, 3.456], [10.054, 9.811, 3.434], [9.725, 4.32, 4.114], [10.199, 1.441, 5.498], [6.963, 3.072, 0.486], [1.362, 8.019, 8.207], [5.534, 3.83, 7.85], [5.273, 1.511, 10.156], [6.929, 3.44, 4.571], [4.493, 3.145, 1.41]], "Si": [[9.785, 4.364, 8.577], [6.857, 7.107, 2.232], [1.388, 9.711, 7.955], [1.679, 3.374, 9.712], [10.625, 5.239, 3.092], [5.708, 2.059, 0.869], [9.189, 5.928, 0.655], [6.201, 10.306, 5.681], [2.936, 2.536, 1.536], [2.35, 4.019, 4.154], [3.948, 3.844, 7.524], [1.66, 0.453, 10.505], [6.35, 7.912, 7.627], [6.64, 8.91, 10.335], [2.922, 9.534, 5.13]]}}, "structure_relaxed_by_dft": {"cubic_cell_side_angstrom": 10.719, "positions_angstrom": {"La": [[7.811, 10.215, 2.654], [1.18, 1.928, 6.986], [8.512, 6.323, 5.262], [8.249, 2.017, 6.047], [0.659, 1.012, 2.846], [9.342, 1.141, 10.14], [1.093, 6.079, 6.715], [9.37, 8.374, 8.754], [4.05, 9.868, 2.15], [8.212, 3.547, 2.432], [4.973, 2.215, 4.408], [4.548, 0.489, 8.36], [0.532, 8.246, 1.929], [4.574, 6.638, 5.447], [3.314, 7.759, 9.602], [3.648, 5.652, 1.796], [10.385, 9.636, 5.383], [6.392, 4.943, 9.743]], "N": [[2.126, 10.246, 6.513], [5.817, 1.0, 2.229], [10.484, 10.36, 8.02], [6.895, 7.64, 9.228], [0.77, 4.499, 8.822], [10.272, 5.318, 1.622], [7.733, 10.489, 4.991], [0.943, 1.897, 9.76], [4.74, 9.736, 4.978], [2.426, 10.262, 9.273], [2.552, 2.667, 3.181], [2.19, 9.94, 3.677], [2.685, 0.99, 1.063], [7.549, 5.858, 1.23]], "O": [[5.456, 6.59, 2.947], [9.232, 1.564, 1.808], [9.184, 2.86, 8.387], [3.604, 2.525, 6.581], [7.807, 9.945, 10.334], [1.448, 3.879, 5.526], [6.477, 9.53, 7.266], [2.667, 7.827, 5.38], [3.301, 5.275, 7.124], [5.954, 1.095, 6.356], [6.671, 6.946, 6.574], [2.787, 7.819, 1.262], [1.617, 5.199, 3.319], [4.553, 7.87, 7.654], [10.598, 6.916, 3.956], [8.986, 5.127, 9.853], [6.462, 8.404, 1.278], [4.471, 5.908, 10.472], [9.505, 5.167, 7.209], [9.666, 7.502, 0.213], [2.182, 3.733, 0.606], [3.881, 4.574, 4.363], [9.714, 7.753, 6.52], [0.447, 10.402, 0.514], [5.052, 9.424, 10.15], [3.136, 3.269, 8.927], [7.795, 7.679, 3.364], [10.03, 9.782, 3.073], [9.732, 4.481, 4.117], [10.385, 1.358, 5.285], [7.003, 2.99, 0.49], [1.282, 8.053, 8.234], [5.494, 3.975, 7.822], [5.306, 1.482, 10.129], [7.068, 3.227, 4.486], [4.539, 3.164, 1.365]], "Si": [[9.817, 4.373, 8.591], [6.853, 7.045, 2.213], [1.381, 9.733, 8.0], [1.692, 3.418, 9.748], [10.691, 5.446, 3.219], [5.721, 2.013, 0.87], [9.151, 5.997, 0.596], [6.224, 10.266, 5.741], [2.98, 2.571, 1.533], [2.348, 3.995, 4.203], [3.913, 3.818, 7.562], [1.682, 0.507, 10.47], [6.164, 7.971, 7.741], [6.567, 8.87, 10.378], [2.961, 9.494, 5.165]]}}, "run_times": ["a learned potential's quench at 7 K/ps in LAMMPS, 4 melts to a run, 4 runs (401 atoms): 4,425 to 4,826 s each on 4 vCPUs (AMD EPYC).", "a learned potential's quench of 6 small cells in LAMMPS (80 atoms): 253 s on 4 vCPUs (AMD EPYC).", "r²SCAN relaxation, 6 runs (78 to 83 atoms): 36 to 195 s each on 16 vCPUs (AMD EPYC, Intel Xeon).", "r²SCAN single point, 6 runs (78 to 83 atoms): 7 to 13 s each on 16 vCPUs (AMD EPYC, Intel Xeon).", "HSE06 single point, 6 runs (78 to 83 atoms): 19 to 42 s each on 16 vCPUs (AMD EPYC, Intel Xeon)."]}